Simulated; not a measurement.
{"series": "Adsorption of the chlorosilanes on bare wurtzite ZnO(10-10), beyond DFT", "what_changes": "the number of Cl", "about": "These values are gathered from the members' own records, and the series may have further members that aren't given here. A pair of members is compared in the methods that have both. The methods disagree on it if two put it in opposite orders, each by more than any stated margin, and it's otherwise too close to tell if one is within that margin. Signs are counted likewise. A percentage is null where the mean size is within the margin. Agreement between methods doesn't show that they're right.", "quantities": [{"quantity": "adsorption energy, in eV", "methods_and_checks": ["Plane-wave PAW DFT, with one adsorbate in a periodic slab's cell. A learned potential proposed the poses, r²SCAN+rVV10 relaxed the best, and the other functionals took its lowest structure, which they relaxed again on metals and left as it was elsewhere, so another form may be lower in them. Each value is for the lowest structure found in which the adsorbate stays whole, counted from the clean slab and the free adsorbate, and is negative for binding. A member that reacted in every start, or in effect in its lowest structure, is missing. Reactions weren't searched for and no barrier was calculated, so a member with no remark on a lower product may be only metastable too. Members can also differ in their cell, as each one's coverage shows, and unlike surfaces in their slab's thickness and in how fully they're ended. The methods beyond DFT are single points on r²SCAN+rVV10's structures. The RPA takes the whole slab and PBEsol's orbitals, and rSE adds renormalised single excitations. A CCSD(T)-corrected value is RPA+rSE's on the slab, or failing that r²SCAN+rVV10's, plus CCSD(T)'s difference from it on a capped cluster."], "members": [{"member": "SiH4", "note": "0.7 per nm²; H partly bonded to the surface's Zn at 1.88 Å; the search also met a lower product of a reaction, at -1.67 eV in r²SCAN+rVV10; in r²SCAN+rVV10 its class is unchecked against measurements; in RPA+rSE its class is unchecked against measurements", "RPA+rSE": -0.47, "RPA": -0.31, "r²SCAN+rVV10": -0.53, "rev-vdW-DF2": -0.44, "RPBE-D3": -0.53, "HSE06-D3": -0.56, "ωB97M-V": -0.5}, {"member": "SiCl4", "note": "0.7 per nm²; Cl partly bonded to the surface's Zn at 2.69 Å; the search also met a lower product of a reaction, at -2.75 eV in r²SCAN+rVV10; in r²SCAN+rVV10 its class is unchecked against measurements; in RPA+rSE its class is unchecked against measurements", "RPA+rSE": -0.67, "RPA": -0.46, "r²SCAN+rVV10": -0.72, "rev-vdW-DF2": -0.54, "RPBE-D3": -0.52, "HSE06-D3": -0.78, "ωB97M-V": -0.7}], "agreement": {"margin": 0.05, "all methods": {"on_each_member's_sign": {"agree": 2, "disagree": 0}, "on_each_pair's_order": {"agree": 0, "disagree": 0, "too_close_to_tell": 1}}, "RPA against RPA+rSE": {"on_each_member's_sign": {"agree": 2, "disagree": 0}, "on_each_pair's_order": {"agree": 1, "disagree": 0}, "mean_difference": 0.185, "mean_absolute_difference_as_percent_of_the_mean_size": 32.5, "mean_absolute_difference_in_changes_between_members_as_percent_of_their_mean_size": 25.0}, "r²SCAN+rVV10 against RPA+rSE": {"on_each_member's_sign": {"agree": 2, "disagree": 0}, "on_each_pair's_order": {"agree": 1, "disagree": 0}, "mean_difference": -0.055, "mean_absolute_difference_as_percent_of_the_mean_size": 9.6, "mean_absolute_difference_in_changes_between_members_as_percent_of_their_mean_size": 5.0}, "rev-vdW-DF2 against RPA+rSE": {"on_each_member's_sign": {"agree": 2, "disagree": 0}, "on_each_pair's_order": {"agree": 1, "disagree": 0}, "mean_difference": 0.08, "mean_absolute_difference_as_percent_of_the_mean_size": 14.0, "mean_absolute_difference_in_changes_between_members_as_percent_of_their_mean_size": 50.0}, "RPBE-D3 against RPA+rSE": {"on_each_member's_sign": {"agree": 2, "disagree": 0}, "on_each_pair's_order": {"agree": 0, "disagree": 0, "too_close_to_tell": 1}, "mean_difference": 0.045, "mean_absolute_difference_as_percent_of_the_mean_size": 18.4, "mean_absolute_difference_in_changes_between_members_as_percent_of_their_mean_size": 105.0}, "HSE06-D3 against RPA+rSE": {"on_each_member's_sign": {"agree": 2, "disagree": 0}, "on_each_pair's_order": {"agree": 1, "disagree": 0}, "mean_difference": -0.1, "mean_absolute_difference_as_percent_of_the_mean_size": 17.5, "mean_absolute_difference_in_changes_between_members_as_percent_of_their_mean_size": 10.0}, "ωB97M-V against RPA+rSE": {"on_each_member's_sign": {"agree": 2, "disagree": 0}, "on_each_pair's_order": {"agree": 1, "disagree": 0}, "mean_difference": -0.03, "mean_absolute_difference_as_percent_of_the_mean_size": 5.3, "mean_absolute_difference_in_changes_between_members_as_percent_of_their_mean_size": 0.0}}}]}